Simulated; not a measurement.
{"formula": "Ra2GdBiO6", "space_group": "R-3", "property": "magnetic ground state among collinear orders", "method": {"name": "r²SCAN", "program": "dft", "known_error": "On compounds whose moments are Gd's in our tests, it told rightly whether a magnet has a net moment or is an antiferromagnet in 74 of 88, and gave a net moment to 14 of the 68 antiferromagnets."}, "notes": ["The moments are spins alone, and a site's is that within a sphere whose radius is about 0.4 of its atom's shortest bond.", "The values with spin–orbit coupling rest on a further run, with no atom moved and the spins started along c. All the others leave it out.", "Nearly all the compounds of Ra from which the hull is built are copies of like elements' compounds, so a missing competing phase is likelier than usual.", "The gap in r²SCAN is typically 20 to 30% too narrow, by our tests."], "caution": "Some of these results are doubtful; see the notes after them.", "structure": {"cell": {"a": 6.182, "c": 15.141}, "sites": [["Ra", "6c", 0, 0, 0.25], ["Gd", "3a", 0, 0, 0], ["Bi", "3b", 0, 0, 0.5], ["O", "18f", 0.0119, 0.5026, 0.247]], "relaxed_in": "r²SCAN", "starting_structure": "a guess, made by putting other elements into another crystal's structure, with its cell estimated from like compounds, by learned potentials and a fit to DFT's volumes"}, "values": {"magnetic_order": "antiferromagnetic", "kind_of_order_is_decided_in_this_method": false, "net_moment_μB_per_formula_unit": 0.0, "site_moments_μB": {"Gd": [6.83, -6.83]}, "with_spin_orbit": {"sizes_of_spin_moments_μB": {"Gd": 6.8}}, "without_it_on_the_same_k_points": {"sizes_of_spin_moments_μB": {"Gd": 6.83}}, "list_of_orders": [{"order": "the ground state's order (spins opposed in 2/3 of the Gd–Gd pairs at 6.18 Å)", "energy_meV_per_magnetic_atom": -0.5}, {"order": "spins opposed in half of the Gd–Gd pairs at 6.18 Å", "energy_meV_per_magnetic_atom": -0.4}, {"order": "parallel spins", "energy_meV_per_magnetic_atom": 0}]}, "ground_state": {"method": "r²SCAN", "program": "dft", "energy_above_hull_meV_per_atom": 0}, "notes_on_the_results": {"notes": ["By their coarse meshes of k-points, the list's energies can be several meV off.", "The lowest orders that were compared lie within 1 meV per magnetic atom of each other, so in this method the crystal would order only below about 10 K, if at all, unless other pairs of spins couple more strongly.", "The crystal's structure is within 0.1 Å of space group Fm-3m.", "The magnetic order is undecided, since the lowest states are too close to rank with confidence. One of them has a net moment of 7.0 μB per formula unit, and the values are for another. Spins are opposed in 2/3 of the Gd–Gd pairs at 6.18 Å and in none at 8.74 Å. The spins form alternating (012) layers, 4.4 Å apart. With its spins parallel, the net moment is 7.00 μB per formula unit, which counts the spin outside the spheres too.", "This is the lowest state found from four collinear starts. The list's distances and energies, per Gd, are from rougher runs with fewer k-points, on the structure relaxed from parallel spins. With the two compared states relaxed and with the full k-points, this state lies 0.4 meV per Gd below parallel spins. The gap depends on the order: in r²SCAN and on the same k-points, another state, with a net moment of 7.0 μB per formula unit, has a gap that is 0.07 eV narrower. In the rougher runs, an opposed order at −0.4 meV per Gd has a gap in r²SCAN that is 0.18 eV wider than parallel spins'."]}}